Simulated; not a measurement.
{"formula": "Ba5Pt2O9(O2)", "space_group": "C2/c", "property": "Bader charges", "method": {"name": "r²SCAN, with Bader's analysis of the density", "program": "our DFT code", "known_error": "In our tests on over 100 crystals, our DFT code's and VASP's mean charges of an element differed by 0.01 e in the median, and by about 0.3 e at most, in perchlorates, where our DFT code's match a calculation with all the electrons."}, "notes": ["Sites are numbered by element in the order of the structure's list, and are given only where an element's atoms differ by 0.05 e or more.", "A Bader charge is not an oxidation state: in a salt it's usually smaller, and in an alloy it also counts how the atoms share the space.", "Our own script averages the atoms' charges, and gives any maximum of the density on a bond between two like atoms of a non-metal or metalloid to those atoms.", "The values leave out spin–orbit coupling.", "The remaining notes are on the crystal's structure and ground state.", "r²SCAN can choose the wrong magnetic order, or give one to a crystal that really has none."], "caution": "The crystal's structure or ground state is in some doubt; see the notes after the results.", "values": {"mean_charges_e": {"Ba": 1.6, "Pt": 1.69, "O": -1.03}, "charges_of_unlike_sites_e": {"O1": -1.08, "O2": -1.08, "O3": -0.76, "O4": -1.08, "O5": -1.16, "O6": -1.08}, "mean_basin_volumes_Å3": {"Ba": 22.5, "Pt": 11.7, "O": 13.2}}, "structure": {"cell": {"a": 5.983, "b": 10.27, "c": 18.294, "beta": 90.39}, "sites": [["Ba", "4e", 0, 0.1676, 0.25], ["Ba", "8f", 0.0026, 0.5019, 0.1367], ["Ba", "8f", 0.0022, 0.1668, 0.4845], ["Pt", "8f", 0.0051, 0.1652, 0.6743], ["O", "4e", 0, 0.6867, 0.25], ["O", "8f", 0.0033, 0.0059, 0.6193], ["O", "8f", 0.1068, 0.4645, 0.4994], ["O", "8f", 0.223, 0.0942, 0.7527], ["O", "8f", 0.2241, 0.2431, 0.891], ["O", "8f", 0.2401, 0.2472, 0.6198]], "relaxed_in": "r²SCAN", "starting_structure": "a guess, made by putting other elements into another crystal's structure, and relaxing or resizing it with learned potentials"}, "ground_state": {"method": "r²SCAN", "program": "our DFT code", "energy_above_hull_meV_per_atom": 3, "magnetic_order": "antiferromagnetic", "kind_of_order_is_decided_in_this_method": false}, "notes_on_the_results": {"notes": ["The remaining notes are on the crystal's structure and ground state.", "The magnetic order is undecided, since the lowest states are too close to rank with confidence.", "The ground state's band edges weren't searched for again with spin–orbit coupling, so its gap with that may be too wide.", "In r²SCAN, a gap as narrow as this crystal's is often half the real one, or less.", "The moments vanish in a run with spin–orbit coupling, so the magnetic order that is given may exist only without it."]}, "run_times": {"this_property": ["Our DFT code, r²SCAN single point with Bader charges (72 atoms, 96 k-points, spin-polarised): 15 min on 16 vCPUs (AMD EPYC)."]}}